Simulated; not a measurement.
{"formula": "Pd7ZnSb2", "space_group": "I4/mmm", "property": "plasma frequency and Fermi velocity", "method": {"name": "r²SCAN", "program": "The DFT code and BoltzTraP2 26.3.1", "known_error": "In our tests on 28 metals, its plasma frequencies missed the measured ones by 13% in the median and were mostly too high, most of all in the magnets Fe and FeSn, at 1.7 and 2.6 times the measured."}, "notes": ["BoltzTraP2 interpolated the bands from 741 irreducible k-points. The sums over the Fermi surface are at 300 K, without spin–orbit coupling. The plasma frequency is Drude's, unscreened. All electrons are taken to have one mean free path λ, which isn't calculated. Correlations that make electrons heavier are left out."], "values": {"plasma_frequency_eV": 5.19, "rms_fermi_velocity_1e5_m_per_s": 7.15, "resistivity_times_mean_free_path_1e-16_ohm_m2": 13.9, "lowest_plasma_frequency_eV": 4.66, "highest_plasma_frequency_eV": 6.11, "resistivity_times_mean_free_path_along_best_axis_1e-16_ohm_m2": 10.1, "resistivity_times_mean_free_path_along_worst_axis_1e-16_ohm_m2": 17.0}, "structure": {"cell": {"a": 4.008, "c": 21.566}, "sites": [["Pd", "2a", 0, 0, 0], ["Pd", "4d", 0, 0.5, 0.25], ["Pd", "8g", 0, 0.5, 0.0865], ["Zn", "2b", 0, 0, 0.5], ["Sb", "4e", 0, 0, 0.1662]], "relaxed_in": "r²SCAN", "starting_structure": "a guess, made by putting other elements into a known structure and scaling its cell"}, "ground_state": {"method": "r²SCAN", "program": "dft", "energy_above_hull_meV_per_atom": 70, "magnetic_order": "none"}, "notes_on_the_results": {"notes": ["The plasma frequency is 4.66 eV in the ab plane and 6.11 along c, with a root mean square of 5.19. On their own k-mesh, these sums have 0.35 states per eV and atom at the Fermi level.", "The resistivity times λ is 17.0 × 10⁻¹⁶ Ω m² in the ab plane and 10.1 along c, with a harmonic mean of 13.9."]}, "run_times": {"this_property": ["r²SCAN single point with band energies (10 atoms, 256 k-points, bands at 60 k-points): 19 s on 4 vCPUs (Intel Xeon).", "r²SCAN single point with band energies, 6 runs (10 atoms, 256 k-points): from 10 s (bands at 119 k-points) to 29 s (bands at 741 k-points) on 16 vCPUs (AMD EPYC), summing to 93 s.", "BoltzTraP2, band interpolation and Boltzmann transport, 4 runs (10 atoms, 7 bands): from 8 s (60 irreducible k-points) to 14 s (741 irreducible k-points) on 4 vCPUs (AMD EPYC), summing to 43 s.", "Together these used 29 vCPU-minutes."]}}